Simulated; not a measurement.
{"title": "Diffusion of Al through hexagonal VN, as an interstitial", "series": ["Al in conducting nitrides, between the sites", "Guests in hexagonal VN, between the sites"], "method": "Plane-wave PAW DFT in our DFT code, in a neutral periodic cell of the ideal crystal, of fixed size, at 0 K, with no zero-point energy or spin–orbit coupling. The learned potential PET-OMat-S 1.0 proposed starting structures, and gives none of the values. r²SCAN relaxed them with quicker settings: a 2×2×2 k-mesh, a smearing of 0.2 eV, coarser grids, larger cores for a host's late metals, and plane waves that fade out around 390 eV. r²SCAN's energies are single points at those structures, on a 6×6×6 mesh (interpolated from a coarser one) with that cutoff at 510 eV and a search for lower electronic and magnetic states, and are extrapolated from a smearing of 0.1 eV to none. PBEsol, RPBE and optB86b-vdW gave single points on the coarse mesh, with spin only where r²SCAN has moments and with those structures stretched to each one's own lattice, and take r²SCAN's correction for the mesh. HSE06 did likewise at r²SCAN's lattice, for r²SCAN's lowest form and highest saddle alone, though a hybrid on so coarse a mesh is unreliable in a conductor.", "search": "The potential found 7 forms and tried 46 paths between them. r²SCAN then made 11 relaxations, screened the saddles that could matter by single points, and made 3 climbing-image elastic bands, from bent starts. No saddle's vibrations were calculated. The search lets the guest push out a host atom that stays near, but adds no other defect to the ideal crystal. This is diffusion through the perfect lattice, while in a real film grain boundaries are often much faster.", "definitions": "The migration barrier is the highest saddle of the lowest path found on which the guest can travel without end, over the defect's lowest form. The highest saddle over the guest's own element is the solution energy plus the barrier. The guest comes from face-centred cubic Al. A relaxation volume is by how much the defect would swell the crystal at a fixed shape (which the bulk modulus also assumes), and directions are on the conventional cell's three axes.", "known_errors": "Interstitials' barriers in compounds haven't been checked against measurements. In tests, a final mesh 1.6 times as dense moved 9 barriers by 0.01 eV on average (0.4% of their size, and 0.03 eV at most), and 21 vacancies' formation energies by 0.03 eV on average (1.4% of their size, and 0.13 eV at most). Cells of twice the size moved 14 barriers by 0.09 eV on average (3.0% of their size, and 0.39 eV at most), and 12 vacancies' formation energies by 0.07 eV on average (2.3% of their size, and 0.29 eV at most). VASP in our DFT code's place moved 7 barriers by 0.01 eV on average (0.3% of their size, and 0.02 eV at most), and 4 vacancies' formation energies by 0.01 eV on average (0.3% of their size, and 0.02 eV at most). The search can miss a lower path or form. Of 53 routes that a test searched again, twice as hard and with other potentials, 4 ended with a saddle or a resting form over 0.1 eV lower, and 2 with one that much higher, by up to 23% of the barrier. ", "host": {"name": "hexagonal VN", "structure": "WC type", "space_group": "P-6m2 (187)", "r²SCAN lattice constants, Å": [2.728, 2.728, 2.633], "r²SCAN bulk modulus, GPa": 359, "supercell": "128 sites, at least 10.53 Å from their images", "formation energy, eV per atom": {"r²SCAN": -1.35, "PBEsol": -1.38, "RPBE": -0.97, "optB86b-vdW": -1.37}, "r²SCAN mean Bader charges, e": {"V": 1.49, "N": -1.49}, "r²SCAN chemical potentials, in eV from the pure elements'": {"V-rich": {"V": 0.0, "N": -2.71}, "N-rich": {"V": -2.71, "N": 0.0}}}, "values": {"migration barrier, eV": {"r²SCAN": 2.38, "PBEsol": 2.51, "RPBE": 2.29, "optB86b-vdW": 2.39, "HSE06": 2.13}, "solution energy, eV": {"r²SCAN": 8.49, "PBEsol": 8.66, "RPBE": 8.2, "optB86b-vdW": 8.33}, "highest saddle over the guest's own element, eV": {"r²SCAN": 10.87, "PBEsol": 11.17, "RPBE": 10.49, "optB86b-vdW": 10.72}, "directions": "That barrier is for travel in all three dimensions.", "agreement": "r²SCAN, PBEsol, RPBE and optB86b-vdW put the migration barrier from 2.29 to 2.51 eV, a spread of 9% of r²SCAN's value."}, "rates": {"about": "Each is log₁₀ of a rate in s⁻¹, as ν exp(−E/kT) with that functional's energy. ν is 8.6 THz, the frequency in a sine-shaped well of the limiting hop's r²SCAN height, length and mass. That leaves out the entropy and the number of equivalent hops, which can add two or more decades, and an error of 0.1 eV is 0.75 decades at 400 °C.", "one interstitial's passages over the highest saddle": {"100 °C": {"r²SCAN": -19.2, "PBEsol": -20.9, "RPBE": -18.0, "optB86b-vdW": -19.4}, "400 °C": {"r²SCAN": -4.9, "PBEsol": -5.8, "RPBE": -4.2, "optB86b-vdW": -5.0}, "800 °C": {"r²SCAN": 1.8, "PBEsol": 1.2, "RPBE": 2.2, "optB86b-vdW": 1.7}}}, "the lowest form, in r²SCAN": {"form": "The guest lies off the sites, 1.57 Å from the nearest.", "guest's nearest atoms' distances, Å": {"N": [1.73, 1.73, 1.73], "V": [2.22, 2.22, 2.22, 2.22, 2.22, 2.22]}, "guest's Bader charge, e": 1.84, "guest's Bader volume, Å³": 4.4, "guest's moment, μB": 0.0, "relaxation volume, Å³": 15.6, "atoms around the guest (x y z from it, Å)": "N -1.50 0.86 0.00; N 1.50 0.86 0.00; N 0.00 -1.73 0.00; V 0.00 1.71 1.41; V 0.00 1.71 -1.41; V -1.48 -0.86 1.41; V -1.48 -0.86 -1.41; V 1.48 -0.85 1.41; V 1.48 -0.85 -1.41; N -1.38 0.80 2.66; N -1.38 0.80 -2.66; N 1.39 0.80 2.66; N 0.00 -1.60 2.66; N 1.39 0.80 -2.66; N 0.00 -1.60 -2.66; N 0.00 3.18 0.00; N -2.75 -1.59 0.00; N 2.75 -1.59 0.00; V -2.76 1.59 1.34; V -2.76 1.59 -1.34; V 2.76 1.59 1.34; V 2.76 1.59 -1.34"}, "the highest saddle, in r²SCAN": {"on a hop in which": "the guest moves 1.61 Å and an atom of V moves 1.28 Å", "guest's nearest atoms' distances, Å": {"N": [1.72, 1.85, 2.16, 2.17], "V": [2.08, 2.1, 2.23]}, "guest's Bader charge, e": 2.25, "guest's Bader volume, Å³": 3.5, "guest's moment, μB": 0.0, "relaxation volume, Å³": 18.0, "atoms around the guest (x y z from it, Å)": "N 1.35 0.35 1.00; N -1.61 0.38 0.82; V -0.77 1.80 -0.72; V 1.33 -1.52 -0.57; N 1.17 0.28 -1.79; N -0.18 -2.01 0.81; V -1.67 -1.37 -0.55; N -1.58 0.32 -1.84; V -0.18 1.19 2.17; V 1.21 -1.25 2.17; N -0.20 -2.08 -1.85; V 2.53 1.14 -0.49; V -1.57 -1.22 2.13; N -0.22 2.80 0.85; V -3.04 1.14 -0.49; V -0.18 1.13 -3.14; N 2.58 -2.04 0.85; N -0.09 2.84 -2.03"}, "path": {"about": "Energies here are r²SCAN's with the quicker settings, over form A, which is the lowest with the final ones. These hops can be repeated without end, and each round advances the guest by 2.73 Å along [1 1 0] on average.", "forms": {"A": {"energy, eV": 0.0, "form": "The guest lies off the sites, 1.57 Å from the nearest."}, "B": {"energy, eV": 1.88, "form": "The guest lies off the sites, 0.76 Å from the nearest. Empty or shared site: V (0.8 Å from the guest). An atom of V (2.1 Å from the guest) lies off the sites, 1.78 Å from an atom of N."}}, "hops": [{"from": "A", "to": "B", "in which": "the guest moves 1.61 Å and an atom of V moves 1.28 Å", "top, eV": 2.37}, {"from": "B", "to": "B", "in which": "an atom of V moves 1.2 Å and the guest moves 1.07 Å", "top, eV": 2.35}, {"from": "B", "to": "A", "in which": "the guest moves 1.61 Å and an atom of V moves 1.28 Å", "top, eV": 2.37}]}, "run_times": ["r²SCAN relaxation of the perfect supercell, in our DFT code (128 atoms): 50 s on 16 vCPUs (AMD EPYC).", "r²SCAN single points at the full cutoff, on the fine mesh with a search for lower electronic states, and on the coarse mesh, in our DFT code, 4 runs (128 to 129 atoms): 353 to 865 s each on 32 vCPUs (AMD EPYC, Intel Xeon).", "single points in PBEsol, RPBE, optB86b-vdW, in our DFT code, 2 runs (128 to 129 atoms): 97 to 1,160 s each on 8 vCPUs (AMD EPYC).", "relaxations of a reference crystal or molecule in each functional, in our DFT code, 8 runs (1 to 2 atoms): 6 to 26 s each on 8 vCPUs (AMD EPYC, Intel Xeon).", "a search for forms and paths with the learned potential PET-OMat-S 1.0, which only proposes structures (129 atoms): 1,300 s on 8 vCPUs (AMD EPYC).", "a stretch of the search for the lowest path, which is many r²SCAN relaxations and elastic bands, in our DFT code (129 atoms): 2,305 s on 16 vCPUs (Intel Xeon).", "single points in HSE06, in our DFT code (129 atoms): 44 s on one H200."]}